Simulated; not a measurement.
{"formula": "LaYV2O8", "space_group": "I-4m2", "property": "Raman spectrum", "method": {"name": "harmonic modes at Γ, from force constants, Born charges and Raman tensors by perturbation theory in r²SCAN, with Placzek's formula for a powder's areas at 532 nm and 300 K, off resonance", "program": "The DFT code, with our own scripts for the modes, their symmetries and their areas", "known_error": "In our tests on 40 insulators, half of 110 measured Raman lines were met within 1.4%, and nine in ten within 7%; the line of largest area was the one that is measured strongest in 8 of 10 crystals (whose spectra we took from memory), and no efficiency was set against a measured one."}, "notes": ["Strongest means of largest area. Widths aren't calculated, and a narrow line may stand taller.", "Only a few kinds of bond are examined in naming a mode's motion, so it may also stretch others.", "Stability away from Γ wasn't calculated.", "The remaining notes are on the crystal's structure and ground state.", "In our tests on thirteen oxides of pentavalent V, the gap in r²SCAN was from 13% narrower than the measured one to 30% wider, and more often wider."], "caution": "Some of these results are doubtful; see the notes after them.", "values": {"lines_allowed_by_symmetry": 22, "strongest_line_cm-1": 378, "strongest_line_percent_of_area": 25, "strongest_line_efficiency_1e-9_per_cm_per_sr": 260, "total_efficiency_1e-9_per_cm_per_sr": 1100, "lines": [{"frequency_cm-1": 122, "symmetry": "E", "area_percent_of_strongest": "<1", "kinetic_energy_and_motion": "La 32%, V 26%, O 24%"}, {"frequency_cm-1": 138, "symmetry": "B2", "area_percent_of_strongest": 18, "kinetic_energy_and_motion": "Y 44%, La 40%"}, {"frequency_cm-1": 150, "symmetry": "E", "area_percent_of_strongest": 9, "kinetic_energy_and_motion": "O 71%, La 16%; turns VO₄ groups"}, {"frequency_cm-1": 174, "symmetry": "E", "area_percent_of_strongest": 3, "kinetic_energy_and_motion": "Y 55%, O 25%, V 19%"}, {"frequency_cm-1": 206, "symmetry": "B2", "area_percent_of_strongest": 2, "kinetic_energy_and_motion": "O 45%, Y 35%; stretches Y–O"}, {"frequency_cm-1": 237, "symmetry": "E", "area_percent_of_strongest": 30, "kinetic_energy_and_motion": "O 58%, V 25%, La 15%"}, {"frequency_cm-1": 256, "symmetry": "E", "area_percent_of_strongest": 1, "kinetic_energy_and_motion": "O 92%; turns VO₄ groups"}, {"frequency_cm-1": 258, "symmetry": "B2", "area_percent_of_strongest": "<1", "kinetic_energy_and_motion": "O 49%, V 29%, La 22%; shifts VO₄ groups"}, {"frequency_cm-1": 264, "symmetry": "B1", "area_percent_of_strongest": 28, "kinetic_energy_and_motion": "O 100%; bends VO₄ groups"}, {"frequency_cm-1": 305, "symmetry": "E", "area_percent_of_strongest": "<1", "kinetic_energy_and_motion": "O 80%, V 19%; bends VO₄ groups"}, {"frequency_cm-1": 340, "symmetry": "B1", "area_percent_of_strongest": "<1", "kinetic_energy_and_motion": "O 100%; bends VO₄ groups"}, {"frequency_cm-1": 378, "symmetry": "A1", "area_percent_of_strongest": 100, "kinetic_energy_and_motion": "O 100%; bends VO₄ groups"}, {"frequency_cm-1": 382, "symmetry": "E", "area_percent_of_strongest": "<1", "kinetic_energy_and_motion": "O 88%; bends VO₄ groups"}, {"frequency_cm-1": 430, "symmetry": "B2", "area_percent_of_strongest": 6, "kinetic_energy_and_motion": "O 72%, V 26%; bends VO₄ groups"}, {"frequency_cm-1": 451, "symmetry": "A1", "area_percent_of_strongest": "<1", "kinetic_energy_and_motion": "O 100%; bends VO₄ groups"}, {"frequency_cm-1": 485, "symmetry": "B2", "area_percent_of_strongest": 16, "kinetic_energy_and_motion": "O 75%, V 24%; bends VO₄ groups"}, {"frequency_cm-1": 778, "symmetry": "E", "area_percent_of_strongest": 1, "kinetic_energy_and_motion": "O 66%, V 34%; stretches V–O antisymmetrically"}, {"frequency_cm-1": 795, "symmetry": "B2", "area_percent_of_strongest": 15, "kinetic_energy_and_motion": "O 61%, V 39%; stretches V–O antisymmetrically"}, {"frequency_cm-1": 818, "symmetry": "B2", "area_percent_of_strongest": 25, "kinetic_energy_and_motion": "O 64%, V 35%; stretches V–O antisymmetrically"}, {"frequency_cm-1": 824, "symmetry": "E", "area_percent_of_strongest": 25, "kinetic_energy_and_motion": "O 68%, V 31%; stretches V–O antisymmetrically"}, {"frequency_cm-1": 870, "symmetry": "A1", "area_percent_of_strongest": 35, "kinetic_energy_and_motion": "O 100%; stretches V–O symmetrically"}, {"frequency_cm-1": 907, "symmetry": "A1", "area_percent_of_strongest": 85, "kinetic_energy_and_motion": "O 100%; stretches V–O symmetrically"}], "optical_modes_by_where_symmetry_allows_them": {"Raman": "4A1 + 2B1", "Raman and infrared": "7B2 + 9E", "neither Raman nor infrared": "2A2"}, "mean_electronic_permittivity": 3.95}, "structure": {"cell": {"a": 7.304, "c": 6.412}, "sites": [["La", "2a", 0, 0, 0], ["Y", "2c", 0, 0.5, 0.25], ["V", "2b", 0, 0, 0.5], ["V", "2d", 0, 0.5, 0.75], ["O", "8i", 0.1848, 0, 0.6645], ["O", "8i", 0.3242, 0, 0.0747]], "relaxed_in": "r²SCAN", "starting_structure": "a guess, made by putting other elements into another crystal's structure, and relaxing or resizing it with learned potentials"}, "ground_state": {"method": "r²SCAN", "program": "dft", "energy_above_hull_meV_per_atom": 18, "magnetic_order": "none"}, "notes_on_the_results": {"notes": ["The line at 907 cm⁻¹ is 85% as strong as the strongest, so a small error could make them change places.", "In the vibration at 378 cm⁻¹, with the largest move of an atom taken as 0.1 Å, the first-order changes of length include −0.04 to +0.10 Å for Y–O (2.37 to 2.45 Å long, and changing most at 2.45) and −0.04 to +0.10 Å for La–O (2.42 to 2.54 Å long, and changing most at 2.54).", "For the three strongest lines, the sites with at least 15% of the kinetic energy are: O1 (52%) and O2 (48%) in the A1 line at 378 cm⁻¹; O2 (97%) in the A1 line at 907 cm⁻¹; O1 (97%) in the A1 line at 870 cm⁻¹. An element's sites are numbered in the structure's order.", "Polar modes are given at their transverse frequencies, with only the Raman area that is scattered within about 15 cm⁻¹ of those. Their longitudinal and oblique waves scatter at other frequencies, up to 953 cm⁻¹, and are left out of the lines, the total and the shares."]}, "run_times": {"this_property": ["r²SCAN DFPT Γ-point phonons, permittivity and Born charges with their ground state (12 atoms, 4×4×4 k-mesh, further k-points of its own for the field's response): 19 s on 16 vCPUs (AMD EPYC).", "r²SCAN DFPT Raman tensors and χ⁽²⁾ with their ground state (12 atoms, 3×3×3 k-mesh, 4×4×4 k-mesh for the density and further k-points of its own for the field's response): 24 s on 16 vCPUs (AMD EPYC).", "Together these used 11 vCPU-minutes."]}}